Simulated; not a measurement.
{"formula": "FrTaSiS5", "space_group": "P-1", "property": "band gap", "method": {"name": "HSE06, without phonons or spin–orbit coupling, but for the values that name the coupling", "program": "dft", "known_error": "In our tests on 150 semiconductors to which it gave 1 to 4 eV, HSE06 missed the measured gap by 0.3 eV on average, and was up to about 1 eV too narrow in ionic ones."}, "notes": ["The change that spin–orbit coupling makes to the gap is from HSE06 made self-consistent with it.", "The remaining notes are on the crystal's structure and ground state.", "Nearly all the compounds of Fr from which the hull is built are copies of like elements' compounds, so a missing competing phase is likelier than usual."], "values": {"band_gap_eV": 1.65, "gap_type": "direct", "valence_top_at": "Γ", "conduction_bottom_at": "Γ", "least_direct_gap_eV": 1.65, "band_gap_with_spin_orbit_eV": 1.63, "least_direct_gap_with_spin_orbit_eV": 1.63}, "structure": {"cell": {"a": 6.997, "b": 7.268, "c": 9.353, "alpha": 67.84, "beta": 90.06, "gamma": 72.96}, "sites": [["Fr", "2i", 0.1059, 0.1687, 0.179], ["Ta", "2i", 0.2615, 0.4678, 0.505], ["Si", "2i", 0.4786, 0.5686, 0.1254], ["S", "2i", 0.0714, 0.2442, 0.5326], ["S", "2i", 0.2005, 0.6411, 0.2113], ["S", "2i", 0.2946, 0.3445, 0.7938], ["S", "2i", 0.4211, 0.7388, 0.5095], ["S", "2i", 0.4218, 0.7416, 0.875]], "relaxed_in": "r²SCAN+rVV10", "starting_structure": "a guess, made by putting other elements into another crystal's structure, with its cell estimated from like compounds, by learned potentials and a fit to DFT's volumes"}, "ground_state": {"method": "r²SCAN+rVV10", "program": "dft", "energy_above_hull_meV_per_atom": 0, "band_gap_eV": 1.18, "band_gap_with_spin_orbit_eV": 1.16, "magnetic_order": "none"}, "run_times": {"this_property": ["HSE06 single point with band energies (16 atoms, 48 k-points, bands at 4 k-points): 53 s on 32 vCPUs (Intel Xeon).", "HSE06 single point (16 atoms, 12 k-points): 24 s on 16 vCPUs (Intel Xeon).", "HSE06+SOC single point (16 atoms, 12 k-points): 10 min on 32 vCPUs (Intel Xeon).", "Together these used 5.9 vCPU-hours."]}}